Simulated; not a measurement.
{"material": "Fd-3m HfW₂(110) on Cc Cu₂GeS₃(010)", "family": "metals on semiconductors and insulators", "design": {"substrate": "Cu2GeS3", "film": "HfW2", "fit": 1}, "method": "One abrupt interface between two stoichiometric slabs in vacuum, at 0 K, with the film strained to the substrate. Indices are on the axes of each space group's standard setting. Each crystal was relaxed beforehand in r²SCAN+rVV10 in VASP. The learned potential PET-MAD ranked its faces and endings, and with D3 chose the arrangement, and but for magnetic metals and some other magnets set the film's thinning and inner displacements and each slab's far face, which DFT holds as they are. r²SCAN+rVV10 in our DFT code (PAW, 480 eV, dipole correction) relaxed up to 6 Å on each side of the interface, and the same atoms of each slab alone, for up to three pairs of endings. The values are those of the pair with the highest work of separation less the cost of its two cuts, which is the potential's less what the bare slabs gain in DFT. Band edges are those of the unstrained bulk crystals in HSE06, plus any spin–orbit shift from r²SCAN in VASP, lined up by the atoms' potentials in each slab's middle, and followed to the interface along any field there.", "check_against_measurements": {"summary": "The barriers were compared with published measurements on 249 pairs, whatever face was measured and with a pair's two barriers related by its measured gap, and were 0.45 eV off for electrons and 0.53 for holes (root mean square), with the largest misses on wide gaps. Their differences between two substrates under one metal beat predicting none, though for electrons only narrowly without the gaps of over 5 eV, but those between two metals on one substrate didn't: they were 0.44 eV off against 0.38, though 70% of those measured at 0.2 eV or more had the right sign. The works were compared with those of 62 pairs, mostly from liquid drops on ceramics or glass and then raised by 28% (the median by which the solid metals' calculated surface energies exceed their liquids' measured surface tensions), and were 0.76 J/m² too high on average, most of all on nitrides, SiC and diamond, and their differences were worse than predicting none (1.04 against 0.54 J/m²). The dipole is unchecked. Where two metals' barriers were calculated to differ by 0.65 eV or more, the measured difference was typically a third of that, so a ranking of metals is the calculation's, and may not hold in real contacts. The 25 electron barriers that were calculated at 0.6 eV or less, with 1.5 eV or more for holes, were 0.5 eV too low on average. About a fifth of the library was added after this comparison: most of its magnets, ordered alloys and semimetals, every crystal of over 24 atoms, and those with Pr, Nd or a noble gas. Eleven electron barriers with those metals, seven of them Cr's, were then 0.77 eV off, or 0.43 without Cr on BN, which was 2.2 eV too low. Three more were stopped unfinished.", "properties": {"electron barrier": {"bar": "missed, with an error in a change of substrate of 0.63 eV, against a bar of 0.40 and 1.31 for predicting no change", "least_change_taken_as_resolved": "0.65 eV"}, "hole barrier": {"bar": "missed, with an error in a change of substrate of 0.80 eV, against a bar of 0.40 and 1.71 for predicting no change", "least_change_taken_as_resolved": "0.8 eV"}}, "failed": {"a barrier's change between two metals on one substrate": "an error of 0.44 eV, against a bar of 0.40 and 0.38 for predicting no change", "work of separation": "an error in a change of 1.04 J/m², against a bar of 0.45 and 0.54 for predicting no change"}}, "known_limit": "Against measurements of liquid metals on crystals with a gap, this method's works of separation did worse than predicting no change. They are those of ideal, clean faces, and can be many times the measured ones, above all on diamond, SiC and nitrides. Our DFT code often warns that a k-mesh, which is shifted off Γ, lacks the crystal's symmetry. For 107 bulk crystals with that warning, the HSE06 gaps were within 0.1 eV of VASP's. Its effect on the slabs is untested.", "warnings": ["Nothing tests how far the two crystals would react in time, or whether this interface could be grown. Other faces, endings or oxygen contents can give very different values."], "caution": "Some of these results are doubtful; see the notes after them.", "substrate": {"formula": "Cu2GeS3", "space_group": "Cc", "lattice_lengths_A": [6.401, 11.17, 6.419], "face": "(010)", "cells_in_the_ending": 1, "outer_planes_before_relaxing": "CuGeS₂, Cu₂S₂ at 1.9 Å", "on_the_relaxed_bare_face": "each element's outermost atom lies at a depth of 0.0 Å for S, 0.7 Å for Ge and 0.8 Å for Cu", "hse06_gap_eV": 1.23, "r2scan_rvv10_gap_without_spin_orbit_coupling_eV": 0.46, "spin_orbit_coupling_included": true, "bare_ionisation_energy_eV": 5.76, "bare_electron_affinity_eV": 4.53}, "film": {"formula": "HfW2", "space_group": "Fd-3m", "lattice_lengths_A": [7.558, 7.558, 7.558], "face": "(110)", "cells_in_the_ending": 1, "outer_planes_before_relaxing": "W, Hf₂W₂ at 1.3 Å, W₂ at 2.7 Å (the cut goes through a plane of W₂, and leaves it partly filled, with W)", "on_the_relaxed_bare_face": "each element's outermost atom lies at a depth of 0.0 Å for W and 1.2 Å for Hf", "note": "The lattice lengths are the unstrained crystal's, and the bare levels the strained film's.", "bare_work_function_eV": 4.17}, "fit": "2 cells of HfW₂(110) on 2 of Cu₂GeS₃(010), with [001] along [101], in 77.7 Å² and 156 atoms; the film is strained by −1.5% and −2.4% in the plane and +1.4% along its normal", "values": {"electron_barrier_eV": 0.23, "hole_barrier_eV": 1.0, "work_of_separation_J_per_m2": 3.55, "shortest_distance_across_A": 2.3, "interface_dipole_eV": -0.6}, "standard_errors": {}, "definitions": {"electron_barrier_eV": "The substrate's conduction edge less the Fermi level.", "hole_barrier_eV": "The Fermi level less the substrate's valence edge.", "work_of_separation_J_per_m2": "The energy to part the interface into two relaxed slabs, with the film still strained.", "shortest_distance_across_A": "The shortest distance between an atom of the substrate and one of the film.", "interface_dipole_eV": "How far joining raises the film's levels against the substrate's, from where a common vacuum level puts them."}, "search": ["the learned potential PET-MAD, with D3's dispersion, relaxed 32 placings of 3 pairs of endings, and has a work of separation of 3.67 J/m² for this one", "Cu₂GeS₃ ends, before relaxing and in one cell of its face, in CuGeS₂, Cu₂S₂ at 1.9 Å", "HfW₂ ends, before relaxing and in one cell of its face, in W, Hf₂W₂ at 1.3 Å, W₂ at 2.7 Å (the cut goes through a plane of W₂, and leaves it partly filled, with W)"], "other_endings": ["in the same DFT with HfW₂ ending in Hf₂W₂, W₂ at 1.3 Å, Hf₂W₂ at 2.7 Å, which ranks 0.17 J/m² behind: electron barrier 0.27 eV, hole barrier 0.96 eV, dipole −0.47 eV and work of separation 3.36 J/m², with a bare work function of 4.33 eV for HfW₂ and W–S nearest across (its joined cell's furthest atom, of S, moved 1.51 Å; less sure, for a rearranged joined cell and the start of a reaction or of mixing)", "in the same DFT with HfW₂ ending in W₂, Hf₂W₂ at 1.3 Å, W₂ at 2.7 Å, which ranks 0.67 J/m² behind: electron barrier 0.39 eV, hole barrier 0.84 eV, dipole −1.25 eV and work of separation 2.88 J/m², with a bare work function of 3.68 eV for HfW₂ and W–S nearest across (its joined cell's furthest atom, of Ge, moved 1.36 Å; less sure, for a rearranged joined cell and the start of a reaction or of mixing)"], "bonding": "shortest distance across 2.30 Å (W–S, the film's atom first); contacts within 1.17 times their covalent radii and 0.7 Å of both atoms' shortest: W–S 11.6 per nm² at 2.30–2.79 Å, Hf–S 7.7 per nm² at 2.52–2.97 Å, W–Ge 9.0 per nm² at 2.60–2.78 Å, Hf–Cu 5.2 per nm² at 2.65–3.07 Å, W–Cu 10.3 per nm² at 2.65–2.99 Å, Hf–Ge 5.2 per nm² at 2.75–3.14 Å", "structure": {"cell_A": [[-4.305, 6.067, 0.0], [-8.496, -6.067, 0.0], [0.0, 0.0, 48.0]], "symbols": "S S Cu Ge S Cu Cu S Ge Cu S S S S Cu Ge S Cu Cu S Ge Cu S S S S Cu Ge S Cu Cu S Ge Cu S S S S Cu Ge S Cu Cu S Ge Cu S S S S Cu Ge S Cu Cu S Ge Cu S S S S Cu Ge S Cu Cu S Ge Cu S S S S Cu Ge S Cu Cu S Ge Cu S S S S Cu Ge S Cu Cu S Ge Cu S S W Hf Hf W W W W Hf Hf W W W W Hf Hf W W W W Hf Hf W W W W Hf Hf W W W W Hf Hf W W W W Hf Hf W W W W Hf Hf W W W W Hf Hf W W W W Hf Hf W W W", "substrate_atoms": 96, "positions_from_the_learned_potential_A": [[-10.55, -0.78, 6.66], [-8.42, -3.73, 6.76], [-12.37, 0.24, 7.45], [-10.28, -2.81, 7.34], [-3.15, 2.24, 8.71], [-9.63, -0.06, 8.66], [-5.32, 2.99, 8.73], [-7.44, -0.78, 8.81], [-4.22, 5.94, 10.58], [-10.64, -3.03, 10.61], [-10.6, -0.74, 10.61], [-8.49, -3.85, 10.63], [-7.45, -0.81, 12.48], [-3.15, 2.28, 12.5], [-9.6, -0.0, 12.51], [-5.26, 2.92, 12.54], [-8.47, -3.8, 14.32], [-12.77, -0.0, 14.33], [-10.62, -3.04, 14.38], [-10.63, -0.77, 14.38], [-9.51, -0.12, 16.17], [-5.35, 3.03, 16.2], [-7.4, -0.76, 16.2], [-3.2, 2.22, 16.22], [-10.65, -0.81, 18.07], [-8.45, -3.79, 18.09], [-4.3, 6.07, 18.1], [-10.56, -3.15, 18.12], [-3.18, 2.26, 19.91], [-9.57, -0.0, 19.92], [-5.32, 3.03, 19.96], [-7.43, -0.77, 19.97], [-12.71, -0.12, 21.75], [-2.15, 3.03, 21.78], [-10.6, -0.76, 21.79], [-8.5, -3.84, 21.81], [-7.46, -0.8, 23.66], [-3.12, 2.32, 23.71], [-9.66, -0.08, 23.75], [-5.24, 2.89, 23.73], [-8.58, -3.88, 25.42], [-12.47, -0.06, 25.22], [-10.68, -2.97, 25.66], [-10.44, -0.73, 25.76], [-10.19, -0.35, 28.18], [-5.87, 2.81, 27.99], [-7.71, -0.59, 27.23], [-3.65, 2.47, 27.35], [-4.15, -0.78, 6.66], [-6.32, 2.34, 6.76], [-5.97, 0.24, 7.45], [-8.18, 3.26, 7.34], [-9.55, 2.24, 8.71], [-3.23, -0.06, 8.66], [-7.41, -3.08, 8.73], [-5.34, 5.29, 8.81], [-6.32, -0.13, 10.58], [-4.24, -3.03, 10.61], [-4.2, -0.74, 10.61], [-6.39, 2.22, 10.63], [-5.35, 5.26, 12.48], [-9.55, 2.28, 12.5], [-3.2, -0.0, 12.51], [-7.36, -3.15, 12.54], [-6.38, 2.26, 14.32], [-6.37, -0.0, 14.33], [-8.52, 3.03, 14.38], [-4.22, -0.77, 14.38], [-3.11, -0.12, 16.17], [-7.45, -3.03, 16.2], [-5.3, 5.31, 16.2], [-9.6, 2.22, 16.22], [-4.25, -0.81, 18.07], [-6.35, 2.28, 18.09], [-6.4, -0.0, 18.1], [-8.46, 2.92, 18.12], [-9.58, 2.26, 19.91], [-3.17, -0.0, 19.92], [-7.42, -3.04, 19.96], [-5.33, 5.3, 19.97], [-6.31, -0.12, 21.75], [-8.55, 3.03, 21.78], [-4.2, -0.76, 21.79], [-6.4, 2.22, 21.81], [-5.35, 5.23, 23.65], [-9.63, 2.18, 23.57], [-3.14, 0.08, 23.6], [-7.38, -3.12, 23.68], [-6.35, 2.26, 25.54], [-6.27, -0.03, 25.53], [-8.44, 3.0, 25.2], [-4.19, -0.85, 25.38], [-3.36, -0.67, 27.44], [-7.63, -3.7, 27.36], [-4.62, 5.53, 27.49], [-8.85, 2.46, 27.45], [-5.96, -1.53, 41.34], [-7.49, 0.64, 40.14], [-4.28, 0.62, 40.15], [-3.74, -2.37, 40.27], [-5.89, -3.91, 40.26], [-5.94, 2.96, 38.99], [-5.9, -1.6, 38.85], [-3.22, -0.87, 37.54], [-8.59, 2.19, 37.56], [-8.06, -0.83, 37.53], [-5.92, 0.69, 37.53], [-5.9, -1.61, 36.18], [-5.93, 2.95, 36.17], [-7.52, 0.67, 34.83], [-4.32, 0.67, 34.83], [-3.76, -2.36, 34.83], [-5.89, -3.88, 34.83], [-5.93, 2.94, 33.48], [-5.9, -1.62, 33.46], [-3.24, -0.86, 32.11], [-8.6, 2.19, 32.1], [-8.04, -0.85, 32.1], [-5.92, 0.67, 32.11], [-5.91, -1.59, 30.72], [-5.92, 2.92, 30.73], [-7.54, 0.68, 29.44], [-4.35, 0.68, 29.53], [-3.69, -2.42, 29.43], [-5.92, -3.92, 29.39], [-5.79, -1.56, 28.03], [-1.71, 1.5, 41.34], [-3.24, 3.67, 40.14], [-8.53, -2.41, 40.15], [-7.99, -5.41, 40.27], [-1.64, -0.87, 40.26], [-10.19, -0.08, 38.99], [-1.65, 1.43, 38.85], [-7.47, -3.91, 37.54], [-4.35, 5.22, 37.56], [-3.82, 2.2, 37.53], [-10.17, -2.34, 37.53], [-1.66, 1.43, 36.18], [-10.18, -0.09, 36.17], [-3.27, 3.7, 34.83], [-8.57, -2.36, 34.83], [-8.01, -5.4, 34.83], [-1.64, -0.85, 34.83], [-10.18, -0.08, 33.47], [-1.65, 1.42, 33.47], [-7.49, -3.88, 32.1], [-4.36, 5.23, 32.12], [-3.8, 2.2, 32.12], [-10.16, -2.36, 32.11], [-1.68, 1.45, 30.74], [-10.17, -0.08, 30.8], [-3.27, 3.75, 29.47], [-8.56, -2.38, 29.47], [-8.0, -5.38, 29.44], [-1.65, -0.9, 29.48], [-1.71, 1.38, 28.06]], "relaxed_positions_A": [[-10.55, -0.78, 6.66], [-8.42, -3.73, 6.76], [-12.37, 0.24, 7.45], [-10.28, -2.81, 7.34], [-3.15, 2.24, 8.71], [-9.63, -0.06, 8.66], [-5.32, 2.99, 8.73], [-7.44, -0.78, 8.81], [-4.22, 5.94, 10.58], [-10.64, -3.03, 10.61], [-10.6, -0.74, 10.61], [-8.49, -3.85, 10.63], [-7.45, -0.81, 12.48], [-3.15, 2.28, 12.5], [-9.6, -0.0, 12.51], [-5.26, 2.92, 12.54], [-8.47, -3.8, 14.32], [-12.77, -0.0, 14.33], [-10.62, -3.04, 14.38], [-10.63, -0.77, 14.38], [-9.51, -0.12, 16.17], [-5.35, 3.03, 16.2], [-7.4, -0.76, 16.2], [-3.2, 2.22, 16.22], [-10.65, -0.81, 18.07], [-8.45, -3.79, 18.09], [-4.3, 6.07, 18.1], [-10.56, -3.15, 18.12], [-3.18, 2.26, 19.91], [-9.57, -0.0, 19.92], [-5.32, 3.03, 19.96], [-7.43, -0.77, 19.97], [-12.71, -0.12, 21.75], [-2.15, 3.03, 21.78], [-10.6, -0.76, 21.79], [-8.5, -3.84, 21.81], [-7.48, -0.79, 23.63], [-3.11, 2.28, 23.7], [-9.64, -0.07, 23.73], [-5.23, 2.9, 23.72], [-8.55, -3.87, 25.46], [-12.47, -0.08, 25.29], [-10.63, -2.96, 25.63], [-10.4, -0.71, 25.74], [-10.09, -0.25, 28.22], [-5.67, 2.74, 28.19], [-7.68, -0.71, 27.26], [-3.54, 2.55, 27.4], [-4.15, -0.78, 6.66], [-6.32, 2.34, 6.76], [-5.97, 0.24, 7.45], [-8.18, 3.26, 7.34], [-9.55, 2.24, 8.71], [-3.23, -0.06, 8.66], [-7.41, -3.08, 8.73], [-5.34, 5.29, 8.81], [-6.32, -0.13, 10.58], [-4.24, -3.03, 10.61], [-4.2, -0.74, 10.61], [-6.39, 2.22, 10.63], [-5.35, 5.26, 12.48], [-9.55, 2.28, 12.5], [-3.2, -0.0, 12.51], [-7.36, -3.15, 12.54], [-6.38, 2.26, 14.32], [-6.37, -0.0, 14.33], [-8.52, 3.03, 14.38], [-4.22, -0.77, 14.38], [-3.11, -0.12, 16.17], [-7.45, -3.03, 16.2], [-5.3, 5.31, 16.2], [-9.6, 2.22, 16.22], [-4.25, -0.81, 18.07], [-6.35, 2.28, 18.09], [-6.4, -0.0, 18.1], [-8.46, 2.92, 18.12], [-9.58, 2.26, 19.91], [-3.17, -0.0, 19.92], [-7.42, -3.04, 19.96], [-5.33, 5.3, 19.97], [-6.31, -0.12, 21.75], [-8.55, 3.03, 21.78], [-4.2, -0.76, 21.79], [-6.4, 2.22, 21.81], [-5.36, 5.25, 23.69], [-9.6, 2.19, 23.58], [-3.2, 0.02, 23.68], [-7.37, -3.13, 23.7], [-6.33, 2.37, 25.54], [-6.45, 0.1, 25.47], [-8.46, 3.05, 25.21], [-4.39, -0.82, 25.52], [-3.1, -0.56, 27.4], [-7.52, -3.58, 27.39], [-4.45, 5.58, 27.6], [-8.72, 2.49, 27.47], [-5.81, -1.43, 41.41], [-7.34, 0.73, 40.21], [-4.12, 0.72, 40.22], [-3.58, -2.27, 40.34], [-5.73, -3.81, 40.34], [-5.79, 3.06, 39.06], [-5.75, -1.5, 38.92], [-3.07, -0.77, 37.62], [-8.44, 2.28, 37.63], [-7.91, -0.73, 37.6], [-5.77, 0.79, 37.6], [-5.75, -1.51, 36.25], [-5.78, 3.05, 36.25], [-7.36, 0.77, 34.9], [-4.16, 0.77, 34.9], [-3.61, -2.27, 34.9], [-5.73, -3.78, 34.9], [-5.78, 3.03, 33.56], [-5.74, -1.51, 33.53], [-3.08, -0.77, 32.17], [-8.45, 2.3, 32.15], [-7.87, -0.76, 32.16], [-5.76, 0.75, 32.15], [-5.75, -1.52, 30.75], [-5.78, 3.02, 30.82], [-7.39, 0.75, 29.47], [-4.19, 0.73, 29.57], [-3.55, -2.32, 29.4], [-5.76, -3.81, 29.41], [-5.61, -1.44, 27.95], [-1.56, 1.6, 41.41], [-3.09, 3.77, 40.21], [-8.37, -2.32, 40.22], [-7.83, -5.31, 40.34], [-1.48, -0.78, 40.34], [-10.03, 0.02, 39.06], [-1.5, 1.53, 38.92], [-7.31, -3.81, 37.62], [-4.19, 5.32, 37.63], [-3.66, 2.3, 37.6], [-10.02, -2.24, 37.6], [-1.5, 1.53, 36.25], [-10.03, 0.01, 36.25], [-3.11, 3.8, 34.9], [-8.41, -2.27, 34.9], [-7.86, -5.3, 34.9], [-1.49, -0.75, 34.9], [-10.02, 0.02, 33.54], [-1.51, 1.54, 33.54], [-7.33, -3.79, 32.17], [-4.21, 5.35, 32.18], [-3.64, 2.28, 32.17], [-10.01, -2.26, 32.18], [-1.52, 1.55, 30.77], [-10.02, 0.02, 30.85], [-3.13, 3.86, 29.51], [-8.39, -2.27, 29.52], [-7.84, -5.24, 29.5], [-1.51, -0.81, 29.54], [-1.59, 1.45, 28.06]], "largest_force_eV_per_A": 0.104}, "notes_on_the_results": {"warnings": ["The crystals have begun to react or mix, and the values include that. These atoms have lost at least half of their shortest bonds to their own crystal, and are bonded to the other: 1 Ge of Cu₂GeS₃ (from S to W), 1 S of Cu₂GeS₃ (from Cu to W) and 1 S of Cu₂GeS₃ (from Ge to W)."]}, "run_times": ["structure search with the learned potential PET-MAD and D3 (156 atoms): 515 s on 16 vCPUs (AMD EPYC).", "r²SCAN+rVV10 potentials and edges of a bulk crystal in our DFT code (12 atoms): 20 s on 16 vCPUs (AMD EPYC).", "HSE06 band edges of a bulk crystal in our DFT code (12 atoms): 51 s on 16 vCPUs (AMD EPYC).", "r²SCAN+rVV10 relaxation of a slab in our DFT code, 7 runs (60 to 156 atoms): 75 to 2,488 s each on 16 vCPUs (AMD EPYC, Intel Xeon).", "r²SCAN+rVV10 single point of a slab in our DFT code, 3 runs (156 atoms): 273 to 435 s each on 60 vCPUs (AMD EPYC, Intel Xeon).", "r²SCAN+rVV10 single point of a slab in our DFT code, 4 runs (60 to 96 atoms): 78 to 355 s each on 16 vCPUs (AMD EPYC, Intel Xeon)."]}